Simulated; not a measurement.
{"material": "R3m NiS(02-21) on Fm-3m K₂SnCl₆(110)", "family": "metals on semiconductors and insulators", "design": {"substrate": "K2SnCl6", "film": "NiS", "fit": 1}, "method": "One abrupt interface between two stoichiometric slabs in vacuum, at 0 K, with the film strained to the substrate. Indices are on the axes of each space group's standard setting. Each crystal was relaxed beforehand in r²SCAN+rVV10 in VASP. The learned potential PET-MAD ranked its faces and endings, and with D3 chose the arrangement, and but for magnetic metals and some other magnets set the film's thinning and inner displacements and each slab's far face, which DFT holds as they are. r²SCAN+rVV10 in our DFT code (PAW, 480 eV, dipole correction) relaxed up to 6 Å on each side of the interface, and the same atoms of each slab alone, for up to three pairs of endings. The values are those of the pair with the highest work of separation less the cost of its two cuts, which is the potential's less what the bare slabs gain in DFT. Band edges are those of the unstrained bulk crystals in HSE06, plus any spin–orbit shift from r²SCAN in VASP, lined up by the atoms' potentials in each slab's middle, and followed to the interface along any field there.", "check_against_measurements": {"summary": "The barriers were compared with published measurements on 249 pairs, whatever face was measured and with a pair's two barriers related by its measured gap, and were 0.45 eV off for electrons and 0.53 for holes (root mean square), with the largest misses on wide gaps. Their differences between two substrates under one metal beat predicting none, though for electrons only narrowly without the gaps of over 5 eV, but those between two metals on one substrate didn't: they were 0.44 eV off against 0.38, though 70% of those measured at 0.2 eV or more had the right sign. The works were compared with those of 62 pairs, mostly from liquid drops on ceramics or glass and then raised by 28% (the median by which the solid metals' calculated surface energies exceed their liquids' measured surface tensions), and were 0.76 J/m² too high on average, most of all on nitrides, SiC and diamond, and their differences were worse than predicting none (1.04 against 0.54 J/m²). The dipole is unchecked. Where two metals' barriers were calculated to differ by 0.65 eV or more, the measured difference was typically a third of that, so a ranking of metals is the calculation's, and may not hold in real contacts. The 25 electron barriers that were calculated at 0.6 eV or less, with 1.5 eV or more for holes, were 0.5 eV too low on average. About a fifth of the library was added after this comparison: most of its magnets, ordered alloys and semimetals, every crystal of over 24 atoms, and those with Pr, Nd or a noble gas. Eleven electron barriers with those metals, seven of them Cr's, were then 0.77 eV off, or 0.43 without Cr on BN, which was 2.2 eV too low. Three more were stopped unfinished.", "properties": {"electron barrier": {"bar": "missed, with an error in a change of substrate of 0.63 eV, against a bar of 0.40 and 1.31 for predicting no change", "least_change_taken_as_resolved": "0.65 eV"}, "hole barrier": {"bar": "missed, with an error in a change of substrate of 0.80 eV, against a bar of 0.40 and 1.71 for predicting no change", "least_change_taken_as_resolved": "0.8 eV"}}, "failed": {"a barrier's change between two metals on one substrate": "an error of 0.44 eV, against a bar of 0.40 and 0.38 for predicting no change", "work of separation": "an error in a change of 1.04 J/m², against a bar of 0.45 and 0.54 for predicting no change"}}, "known_limit": "Against measurements of liquid metals on crystals with a gap, this method's works of separation did worse than predicting no change. They are those of ideal, clean faces, and can be many times the measured ones, above all on diamond, SiC and nitrides. Our DFT code often warns that a k-mesh, which is shifted off Γ, lacks the crystal's symmetry. For 107 bulk crystals with that warning, the HSE06 gaps were within 0.1 eV of VASP's. Its effect on the slabs is untested.", "warnings": ["Nothing tests how far the two crystals would react in time, or whether this interface could be grown. Other faces, endings or oxygen contents can give very different values."], "caution": "Some of these results are doubtful; see the notes after them.", "substrate": {"formula": "K2SnCl6", "space_group": "Fm-3m", "lattice_lengths_A": [9.881, 9.881, 9.881], "face": "(110)", "cells_in_the_ending": 1, "outer_planes_before_relaxing": "Cl₂, K₂SnCl₂ at 1.7 Å (the cut goes through a plane of Cl₄, and leaves it partly filled, with Cl₂)", "on_the_relaxed_bare_face": "each element's outermost atom lies at a depth of 0.0 Å for Cl, 1.6 Å for Sn and 1.9 Å for K", "hse06_gap_eV": 3.7, "r2scan_rvv10_gap_without_spin_orbit_coupling_eV": 2.86, "spin_orbit_coupling_included": true, "bare_ionisation_energy_eV": 8.25, "bare_electron_affinity_eV": 4.55}, "film": {"formula": "NiS", "space_group": "R3m", "lattice_lengths_A": [9.471, 9.471, 3.118], "face": "(02-21)", "cells_in_the_ending": 1, "outer_planes_before_relaxing": "Ni, S₂ at 0.9 Å, Ni₂ at 1.2 Å, S at 1.7 Å", "on_the_relaxed_bare_face": "each element's outermost atom lies at a depth of 0.0 Å for S and 0.5 Å for Ni", "note": "The lattice lengths are the unstrained crystal's, and the bare levels the strained film's.", "bare_work_function_eV": 5.42}, "fit": "2 cells of NiS(02-21) on 1 of K₂SnCl₆(110), with [01-1-4] along [1-10], in 69.0 Å² and 114 atoms; the film is strained by +4.3% and +1.7% in the plane and −2.2% along its normal", "values": {"electron_barrier_eV": 0.35, "hole_barrier_eV": 3.34, "work_of_separation_J_per_m2": 0.23, "shortest_distance_across_A": 2.36, "interface_dipole_eV": 0.52}, "standard_errors": {}, "definitions": {"electron_barrier_eV": "The substrate's conduction edge less the Fermi level.", "hole_barrier_eV": "The Fermi level less the substrate's valence edge.", "work_of_separation_J_per_m2": "The energy to part the interface into two relaxed slabs, with the film still strained.", "shortest_distance_across_A": "The shortest distance between an atom of the substrate and one of the film.", "interface_dipole_eV": "How far joining raises the film's levels against the substrate's, from where a common vacuum level puts them."}, "search": ["the learned potential PET-MAD, with D3's dispersion, relaxed 32 placings, and has a work of separation of 0.25 J/m² for this one", "K₂SnCl₆ ends, before relaxing and in one cell of its face, in Cl₂, K₂SnCl₂ at 1.7 Å (the cut goes through a plane of Cl₄, and leaves it partly filled, with Cl₂)", "NiS ends, before relaxing and in one cell of its face, in Ni, S₂ at 0.9 Å, Ni₂ at 1.2 Å, S at 1.7 Å"], "other_endings": [], "bonding": "shortest distance across 2.36 Å (Ni–Cl, the film's atom first); contacts within 1.17 times their covalent radii and 0.7 Å of both atoms' shortest: Ni–Cl 1.4 per nm² at 2.36 Å, S–K 1.4 per nm² at 3.47 Å", "structure": {"cell_A": [[6.987, 0.0, 0.0], [0.0, 9.881, 0.0], [0.0, 0.0, 48.0]], "symbols": "Cl Cl K K Sn Cl Cl Cl Cl Cl Cl K K Sn Cl Cl Cl Cl Cl Cl K K Sn Cl Cl Cl Cl Cl Cl K K Sn Cl Cl Cl Cl Cl Cl K K Sn Cl Cl Cl Cl Cl Cl K K Sn Cl Cl Cl Cl S Ni Ni S S Ni S Ni Ni S S Ni S Ni Ni S S Ni S Ni Ni S S Ni S Ni Ni S S Ni S Ni Ni S S Ni S Ni Ni S S Ni S Ni Ni S S Ni S Ni Ni S S Ni S Ni Ni S S Ni", "substrate_atoms": 54, "positions_from_the_learned_potential_A": [[1.7, 4.95, 7.25], [5.28, 4.94, 7.25], [6.98, 7.16, 9.18], [6.98, 2.73, 9.17], [3.49, 4.94, 8.86], [3.48, 2.5, 8.95], [3.5, 7.38, 8.95], [5.17, 4.94, 10.68], [1.81, 4.94, 10.68], [5.28, 0.01, 10.68], [1.7, 9.88, 10.67], [3.49, 2.5, 12.42], [3.49, 7.38, 12.42], [6.99, 0.0, 12.43], [6.98, 7.44, 12.45], [0.01, 2.44, 12.45], [1.72, 9.88, 14.15], [5.26, 9.88, 14.15], [1.77, 4.94, 14.19], [5.22, 4.94, 14.19], [0.0, 7.41, 15.92], [0.0, 2.47, 15.92], [3.49, 4.94, 15.92], [3.49, 2.5, 15.92], [3.49, 7.38, 15.92], [5.22, 4.94, 17.64], [1.77, 4.94, 17.64], [5.26, 9.88, 17.69], [1.72, 9.88, 17.69], [3.49, 2.47, 19.41], [3.49, 7.41, 19.41], [0.0, 0.0, 19.41], [0.0, 7.44, 19.41], [0.0, 2.44, 19.41], [1.72, 0.0, 21.13], [5.26, 0.0, 21.13], [1.77, 4.94, 21.18], [5.22, 4.94, 21.18], [6.99, 7.42, 22.79], [6.98, 2.47, 22.8], [3.49, 4.93, 22.9], [3.47, 2.49, 22.89], [3.53, 7.37, 22.91], [5.2, 4.89, 24.68], [1.79, 4.96, 24.68], [5.28, 0.11, 24.66], [1.71, 0.03, 24.55], [3.46, 2.41, 26.26], [3.49, 7.53, 26.11], [0.07, 0.01, 26.35], [6.94, 7.46, 26.32], [0.08, 2.44, 26.52], [1.9, 9.79, 27.94], [5.11, 9.85, 27.95], [0.7, 5.19, 40.75], [6.11, 3.89, 40.13], [6.11, 6.48, 40.13], [0.24, 1.96, 40.23], [0.24, 8.41, 40.22], [2.42, 5.19, 39.37], [5.9, 5.19, 38.38], [0.64, 8.82, 38.05], [0.64, 1.57, 38.05], [1.83, 6.81, 37.75], [1.83, 3.57, 37.74], [0.53, 5.19, 36.84], [4.07, 5.19, 36.09], [2.29, 3.92, 35.59], [2.3, 6.48, 35.59], [6.96, 6.84, 35.32], [6.94, 3.55, 35.31], [5.63, 5.2, 34.48], [2.2, 5.2, 33.64], [0.36, 3.9, 33.15], [0.39, 6.5, 33.2], [1.61, 1.88, 32.91], [1.55, 8.5, 32.98], [3.93, 5.3, 32.15], [0.33, 4.94, 31.08], [2.2, 8.4, 30.94], [2.28, 1.68, 30.85], [3.33, 6.51, 30.39], [3.7, 3.06, 29.82], [2.32, 4.55, 30.36], [4.2, 0.25, 40.75], [2.62, 8.83, 40.13], [2.61, 1.54, 40.13], [3.73, 6.9, 40.23], [3.74, 3.47, 40.22], [5.92, 0.25, 39.37], [2.4, 0.25, 38.38], [4.13, 3.88, 38.05], [4.13, 6.51, 38.05], [5.33, 1.87, 37.75], [5.32, 8.51, 37.74], [4.02, 0.25, 36.84], [0.58, 0.25, 36.09], [5.78, 8.86, 35.59], [5.79, 1.54, 35.59], [3.46, 1.89, 35.32], [3.45, 8.49, 35.31], [2.15, 0.26, 34.51], [5.71, 0.28, 33.62], [3.88, 8.85, 33.16], [3.87, 1.53, 33.15], [5.15, 6.9, 32.94], [5.02, 3.54, 32.9], [0.42, 0.26, 31.96], [3.81, 0.07, 31.16], [5.67, 3.48, 30.85], [5.82, 6.55, 30.94], [6.97, 1.73, 30.34], [0.09, 8.18, 30.32], [5.75, 9.82, 30.09]], "relaxed_positions_A": [[1.7, 4.95, 7.25], [5.28, 4.94, 7.25], [6.98, 7.16, 9.18], [6.98, 2.73, 9.17], [3.49, 4.94, 8.86], [3.48, 2.5, 8.95], [3.5, 7.38, 8.95], [5.17, 4.94, 10.68], [1.81, 4.94, 10.68], [5.28, 0.01, 10.68], [1.7, 9.88, 10.67], [3.49, 2.5, 12.42], [3.49, 7.38, 12.42], [6.99, 0.0, 12.43], [6.98, 7.44, 12.45], [0.01, 2.44, 12.45], [1.72, 9.88, 14.15], [5.26, 9.88, 14.15], [1.77, 4.94, 14.19], [5.22, 4.94, 14.19], [0.0, 7.41, 15.92], [0.0, 2.47, 15.92], [3.49, 4.94, 15.92], [3.49, 2.5, 15.92], [3.49, 7.38, 15.92], [5.22, 4.94, 17.64], [1.77, 4.94, 17.64], [5.26, 9.88, 17.69], [1.72, 9.88, 17.69], [3.49, 2.47, 19.41], [3.49, 7.41, 19.41], [0.0, 0.0, 19.41], [0.0, 7.44, 19.41], [0.0, 2.44, 19.41], [1.72, 0.0, 21.13], [5.26, 0.0, 21.13], [1.77, 4.94, 21.18], [5.22, 4.94, 21.18], [6.98, 7.43, 22.89], [6.97, 2.47, 22.92], [3.49, 4.92, 22.91], [3.5, 2.49, 22.86], [3.49, 7.36, 22.91], [5.2, 4.91, 24.66], [1.78, 4.88, 24.66], [5.25, 0.03, 24.64], [1.67, 0.07, 24.54], [3.48, 2.33, 26.34], [3.46, 7.54, 26.19], [0.03, -0.02, 26.36], [7.02, 7.43, 26.25], [-0.05, 2.42, 26.46], [1.88, 9.84, 27.92], [5.13, 9.72, 27.97], [0.74, 5.29, 40.78], [6.15, 3.99, 40.16], [6.14, 6.58, 40.16], [0.28, 2.06, 40.26], [0.28, 8.51, 40.25], [2.46, 5.28, 39.4], [5.93, 5.29, 38.41], [0.67, 8.91, 38.08], [0.67, 1.66, 38.09], [1.87, 6.9, 37.78], [1.87, 3.67, 37.77], [0.56, 5.29, 36.87], [4.11, 5.29, 36.12], [2.32, 4.01, 35.62], [2.33, 6.57, 35.62], [6.99, 6.93, 35.35], [6.98, 3.64, 35.34], [5.67, 5.29, 34.5], [2.21, 5.32, 33.62], [0.38, 4.02, 33.16], [0.37, 6.64, 33.23], [1.66, 1.99, 32.93], [1.52, 8.62, 32.97], [3.9, 5.34, 32.07], [0.33, 4.72, 31.02], [2.1, 8.39, 30.88], [2.34, 1.69, 30.87], [3.21, 6.48, 30.34], [3.68, 2.98, 29.74], [2.35, 4.48, 30.37], [4.23, 0.35, 40.78], [2.65, 8.93, 40.16], [2.65, 1.64, 40.16], [3.77, 7.0, 40.26], [3.77, 3.57, 40.25], [5.95, 0.34, 39.4], [2.44, 0.34, 38.41], [4.17, 3.97, 38.08], [4.17, 6.6, 38.09], [5.36, 1.96, 37.78], [5.36, 8.61, 37.77], [4.05, 0.35, 36.87], [0.62, 0.35, 36.12], [5.82, 8.95, 35.62], [5.83, 1.63, 35.62], [3.5, 1.99, 35.35], [3.49, 8.58, 35.34], [2.18, 0.36, 34.52], [5.72, 0.38, 33.62], [3.88, 8.96, 33.18], [3.88, 1.64, 33.2], [5.14, 6.93, 32.94], [5.03, 3.62, 32.88], [0.39, 0.42, 32.03], [3.8, -0.04, 31.11], [5.61, 3.44, 30.74], [5.96, 6.4, 31.0], [6.86, 1.65, 30.32], [0.13, 7.93, 30.13], [5.83, 9.61, 30.23]], "largest_force_eV_per_A": 0.051}, "notes_on_the_results": {"warnings": ["K₂SnCl₆'s bare levels, and so the dipole, are those of its partly filled plane, and may be far from a real surface's. So may the line-up, where the crystals hardly bond.", "Alone, the slab of NiS has rearranged, moving an atom of Ni by 1.7 Å, much as in the joined cell. Its bare levels are that slab's, and the work is measured against it."]}, "run_times": ["structure search with the learned potential PET-MAD and D3 (114 atoms): 313 s on 16 vCPUs (AMD EPYC).", "r²SCAN+rVV10 potentials and edges of a bulk crystal in our DFT code (9 atoms): 5 s on 16 vCPUs (AMD EPYC).", "HSE06 band edges of a bulk crystal in our DFT code (9 atoms): 8 s on 16 vCPUs (AMD EPYC).", "r²SCAN+rVV10 relaxation of a slab in our DFT code, 3 runs (54 to 114 atoms): 50 to 341 s each on 16 vCPUs (Intel Xeon).", "r²SCAN+rVV10 single point of a slab in our DFT code, 3 runs (54 to 114 atoms): 67 to 245 s each on 16 vCPUs (AMD EPYC, Intel Xeon)."]}